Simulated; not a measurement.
{"film": "amorphous In–Sn–Zn oxide (In:Sn:Zn = 4:1:1)", "defect": "an oxygen vacancy", "series": "Oxygen vacancies in amorphous In–Sn–Zn oxide (In:Sn:Zn = 4:1:1), from site to site", "method": "Plane-wave PAW DFT in our DFT code, at the one k-point (¼, ¼, ¼) and at the film's own fixed lattice. r²SCAN found the structures, with the middle of a smooth cutoff at 330 eV in the searches and then at 540 eV. HSE06, DD-PBE0 and HISS are single points at those structures, at 510 eV. DD-PBE0 has 1/ε∞ = 0.248 of exact exchange, by the film's calculated ε∞, and HISS is a double range-separated hybrid. An even number of electrons was relaxed without spin, and then tested for a lower magnetic state in r²SCAN, but in the hybrids only at saddles with a narrow gap. \"HSE06, relaxed\" is no single point, but has each structure converged again in HSE06. At each charge DFT relaxed starting structures about the site, and for a full shell that stayed there a learned potential proposed more. The lowest form at the site was taken, which needn't be the lowest in the cell. Where hops were searched, it then settled, step by step, into any lower minimum that it reaches with its electrons kept, either over less than 0.2 eV or, if that minimum is no hop away, by a way no higher than its lowest hop. Values are for the settled form unless they say otherwise. A vacancy lies at that O site of the perfect film which is left over when all O are matched to those by the least movement, so it can move while trapped electrons stay on some of the same metals. An ionised one often settles at another site, and its main level then includes that move. Annealing, which wasn't done, would let an ionised one find lower sites and the glass close up further about it, and so raise its levels. Where no other start held two electrons, some moved metals or an O by 1 to 3 Å to make room for them, and how fast such a form arises is unknown. A hop moves an O or H by over 1.5 Å to another site, or changes what an H is bonded to. It keeps any trapped electrons at every minimum and saddle on its way, and in r²SCAN has a barrier back of at least 0.15 eV. Its barrier is r²SCAN's highest saddle over the start, with no zero-point energy or correction for images. Where it has several, those within 0.1 eV of that one were tested too, and some lower ones, as where its prefactor is large. Its rate adds the waiting time over any of them that lengthens the wait by a quarter or more in some method. An untested one may still be the slowest. A rate is along that one way, and counts no time in any minimum but the start. A hop's end may fall further. A single hop may be undone, so these aren't the activation energies of diffusion. Climbing-image nudged elastic bands (NEBs) ran towards the likeliest neighbouring minima. A saddle was sought at each hump, and any that converged was relaxed down both sides, until saddles, or NEBs with no hump, joined the two ends, or a few rounds had run. The lowest hops found are given, with each sort of end in turn. Rates are from harmonic transition-state theory with quantum modes and no thermal expansion, times Skodje and Truhlar's tunnelling factor for a parabolic barrier. A prefactor is one saddle's rate divided by exp(−barrier/kT), so it includes the zero-point energy, which the barrier leaves out. Every method's rate has r²SCAN's prefactor, in which any other mode within 15 cm⁻¹ of zero counts as 15. The modes are the whole cell's, at the lower cutoff. Structures and charges are r²SCAN's. A metal counts as bonded to O and to H within 2.65 and 2.45 Å for In, 2.6 and 2.35 Å for Sn and 2.5 and 2.25 Å for Zn. A bond to O is broken or made if it passes that by 0.15 Å on both sides. Coordinates are in Å from the O, the vacant site, the H or the middle of two H.", "film's_making": "The film is modelled by 6 cubic and periodic cells of 150 atoms, with no surface and no hydrogen of their own. They're fully oxidised (In at +3, Sn at +4, Zn at +2), so no cation dopes them, and they have no carriers. A learned potential cooled each from a melt, at 30 K/ps from 1,900 to 700 K, at no pressure. Its cations began mixed at random, and cells so small can't show whether they would separate. r²SCAN relaxed the cells to zero pressure, though a cube keeps a shear stress, mostly of 1 to 2 GPa, and aged them: it put a vacancy (neutral, and +2) or a proton at each O, or a hydride beside each metal atom, relaxed, undid that and relaxed again, and kept forms that were over 0.04 eV lower with no O–O or metal–metal bond. A wider search can still find lower ones. A sputtered or ALD film isn't made so, and its structure may differ.", "known_errors": "A random sample of defects was repeated, across some tens of amorphous oxides of In or Sn with various other cations. At the same structures, 55 r²SCAN barriers differed in VASP by 0.04 eV (root mean square; 5% of their mean). Against the RPA at the same structures, 227 barriers differed by 14% of their mean in r²SCAN, 8% in HSE06, 7% in DD-PBE0 and 18% in HISS (root mean squares). On average r²SCAN's were 7% lower, and HISS's 7% higher. The following tests are of the same methods in amorphous In–Ga–Zn oxides, and not in this film. At 34 sites r²SCAN's search was repeated with twice the effort and another seed. Of their 50 lowest barriers, 37 stayed within 0.05 eV. The rest moved by a median of 24%, and three several-fold, mostly as the defect began in another form. At the full cutoff and with opposite finite differences, 12 hops' r²SCAN prefactors moved by 0.08 of a decade (root mean square; 20%), but the harmonic approximation itself wasn't tested. Converged again in cells eight times as large, in r²SCAN at the lower cutoff, 61 barriers moved by 0.10 eV (root mean square; 12% of their mean), and most where the defect rearranges the film widely. Nine more had saddles whose filled level lay over r²SCAN's conduction edge or within 0.3 eV of it, and at least four of those ionised. Even with their electrons kept at the defect, the nine fell by 25% on average (17% in HSE06 at those structures), and two by over 75%. ", "lab_check": "Nothing that this method gives for defects in this film has been checked against measurements. Against six measured amorphous oxides with Sn or Mg, HSE06's gaps were on average 31% too narrow, and HISS's and DD-PBE0's 12 and 15% off (root mean squares). What follows is of the same method in oxides of In, Ga and Zn alone. We found no measured barrier or rate that is known to be this defect's, so these values are unchecked. Models of films' anneals and transistors' drift that were built on like calculations have missed their tests against measurements.", "cell": {"atoms": "In40 Sn10 Zn10 O90", "side_Å": 12.47, "film's_density_g/cm³": 6.72}, "site": "cell 2, site 126 (In3), an O that was chosen at random, apart from its cell's others", "charges": [{"charge": "+2", "start": {"vacant_O_site_in_the_perfect_film": {"its_metals_(and_how_many_O_each_has)": "In at 2.04 Å (4 O), In at 2.10 Å (6 O), In at 2.15 Å (5 O)", "Bader_charge_e": -1.3, "electron's_potential_energy_over_the_mean_at_O_eV": 0.0}}, "search": "11 relaxations at neighbouring places, 36 NEBs and 42 saddles", "hops": [{"hop": "the vacancy moves", "saddles_on_the_way": 3, "at_the_highest": "a rearrangement on the way", "film's_change": {"furthest_move": "O by 2.32 Å", "move_over_0.5_Å": "5 O, 2 In and 1 Zn", "bonds_broken": "6 In–O and 3 Zn–O", "bonds_made": "4 In–O and 3 Zn–O"}, "saddle": {"its_unstable_mode_moves_most": "In", "moving_O's_metals": "Zn at 2.08 Å (4 O), In at 2.17 Å (6 O), In at 2.25 Å (5 O)", "atoms_within_3.5_Å_of_the_moving_O_xyz": "O 0.00 0.00 0.00; Zn 0.37 -1.70 1.14; In -1.07 0.94 1.64; In 2.00 0.99 0.22; O 1.09 1.36 2.00; In -1.60 0.57 -2.27; O -1.15 -1.22 2.34; O 0.94 -2.80 -0.37; O 2.63 0.12 -1.64; O -0.47 -0.89 -2.95; O -1.23 2.92 1.06; Zn 1.36 0.07 -3.12; O 1.75 2.93 -0.65", "imaginary_wavenumber_cm⁻¹": 107}, "end": {"metals_about_the_emptied_site": "In3Zn"}, "end_over_the_start_eV": {"r²SCAN": 0.28, "HSE06": 0.14, "DD-PBE0": 0.15, "HISS": 0.07, "HSE06, relaxed": 0.13}, "barrier_eV": {"r²SCAN": 1.22, "HSE06": 1.22, "DD-PBE0": 1.24, "HISS": 1.36, "HSE06, relaxed": 1.21}, "barrier's_range_across_methods": {"eV": 0.14, "percent_of_their_mean": 11}, "zero-point_change_eV": -0.02, "rates": {"100 °C": {"prefactor_THz": 20.0, "log10_of_the_rate_per_second": {"r²SCAN": -3.2, "HSE06": -3.2, "DD-PBE0": -3.4, "HISS": -5.0, "HSE06, relaxed": -3.1}, "range_in_decades": 1.9}, "250 °C": {"prefactor_THz": 20.0, "log10_of_the_rate_per_second": {"r²SCAN": 1.5, "HSE06": 1.5, "DD-PBE0": 1.4, "HISS": 0.2, "HSE06, relaxed": 1.6}, "range_in_decades": 1.4}, "400 °C": {"prefactor_THz": 20.0, "log10_of_the_rate_per_second": {"r²SCAN": 4.1, "HSE06": 4.1, "DD-PBE0": 4.0, "HISS": 3.1, "HSE06, relaxed": 4.2}, "range_in_decades": 1.1}}}, {"hop": "the vacancy moves", "saddles_on_the_way": 1, "film's_change": {"furthest_move": "O by 2.33 Å", "move_over_0.5_Å": "8 O, 2 In and 2 Sn", "bonds_broken": "5 In–O, 3 Sn–O and 2 Zn–O", "bonds_made": "3 In–O, 2 Sn–O and 3 Zn–O"}, "saddle": {"its_unstable_mode_moves_most": "O", "moving_O's_metals": "Zn at 1.98 Å (5 O), In at 2.01 Å (5 O), In at 2.02 Å (4 O)", "atoms_within_3.5_Å_of_the_moving_O_xyz": "O 0.00 0.00 0.00; Zn 0.29 -1.91 0.45; In -1.71 0.63 0.84; In 1.61 0.53 -1.09; O 2.27 -1.31 -0.40; O -1.53 -1.58 1.57; O -1.62 2.60 0.23; O -0.91 0.94 2.83; O 1.26 2.55 -1.35; O 0.25 -3.10 -1.10; O 1.04 -2.43 2.23", "imaginary_wavenumber_cm⁻¹": 83}, "end": {"metals_about_the_emptied_site": "In2Sn"}, "end_over_the_start_eV": {"r²SCAN": 0.15, "HSE06": 0.02, "DD-PBE0": 0.02, "HISS": -0.06, "HSE06, relaxed": 0.0}, "barrier_eV": {"r²SCAN": 1.57, "HSE06": 1.58, "DD-PBE0": 1.59, "HISS": 1.68, "HSE06, relaxed": 1.57}, "barrier's_range_across_methods": {"eV": 0.11, "percent_of_their_mean": 7}, "zero-point_change_eV": 0.0, "rates": {"100 °C": {"prefactor_THz": 22.0, "log10_of_the_rate_per_second": {"r²SCAN": -7.9, "HSE06": -8.0, "DD-PBE0": -8.1, "HISS": -9.4, "HSE06, relaxed": -7.9}, "range_in_decades": 1.5}, "250 °C": {"prefactor_THz": 24.0, "log10_of_the_rate_per_second": {"r²SCAN": -1.8, "HSE06": -1.9, "DD-PBE0": -1.9, "HISS": -2.9, "HSE06, relaxed": -1.8}, "range_in_decades": 1.1}, "400 °C": {"prefactor_THz": 24.0, "log10_of_the_rate_per_second": {"r²SCAN": 1.6, "HSE06": 1.5, "DD-PBE0": 1.5, "HISS": 0.8, "HSE06, relaxed": 1.6}, "range_in_decades": 0.8}}}, {"hop": "the vacancy moves", "saddles_on_the_way": 5, "at_the_highest": "a rearrangement on the way", "film's_change": {"furthest_move": "O by 2.37 Å", "move_over_0.5_Å": "16 O, 7 In, 3 Zn and 1 Sn", "bonds_broken": "14 In–O, 2 Sn–O and 5 Zn–O", "bonds_made": "13 In–O, 1 Sn–O and 4 Zn–O"}, "saddle": {"its_unstable_mode_moves_most": "O", "moving_O's_metals": "In at 2.11 Å (5 O), In at 2.16 Å (6 O), In at 2.19 Å (5 O)", "atoms_within_3.5_Å_of_the_moving_O_xyz": "O 0.00 0.00 0.00; In -0.07 -2.10 0.20; In -0.70 1.51 1.38; In -0.51 0.76 -1.99; O 0.55 2.28 -1.17; In 2.31 1.48 -0.79; O 1.62 -2.51 -0.89; O 0.13 -2.12 2.35; O -1.76 -0.25 2.65; O 0.93 1.37 2.82; O 0.21 -0.79 -3.19; O -2.70 1.89 0.52; O -1.97 -2.73 0.75", "imaginary_wavenumber_cm⁻¹": 44}, "end": {"metals_about_the_emptied_site": "In4"}, "end_over_the_start_eV": {"r²SCAN": 0.36, "HSE06": 0.56, "DD-PBE0": 0.56, "HISS": 0.85, "HSE06, relaxed": 0.55}, "barrier_eV": {"r²SCAN": 1.73, "HSE06": 1.86, "DD-PBE0": 1.86, "HISS": 2.08, "HSE06, relaxed": 1.86}, "barrier's_range_across_methods": {"eV": 0.34, "percent_of_their_mean": 18}, "zero-point_change_eV": -0.04, "other_saddles_that_slow_it": [{"over_r²SCAN's_highest_eV": {"r²SCAN": -0.03, "HSE06": 0.03, "DD-PBE0": 0.03, "HISS": 0.09}, "imaginary_wavenumber_cm⁻¹": 54, "zero-point_change_eV": -0.06, "prefactor_THz": {"100 °C": 400.0, "250 °C": 350.0, "400 °C": 330.0}}, {"over_r²SCAN's_highest_eV": {"r²SCAN": -0.13, "HSE06": -0.05, "DD-PBE0": -0.05, "HISS": 0.04}, "imaginary_wavenumber_cm⁻¹": 98, "zero-point_change_eV": -0.06, "prefactor_THz": {"100 °C": 250.0, "250 °C": 210.0, "400 °C": 200.0}}], "rates": {"100 °C": {"prefactor_THz": 190.0, "log10_of_the_rate_per_second": {"r²SCAN": -9.2, "HSE06": -11.2, "DD-PBE0": -11.2, "HISS": -14.8, "HSE06, relaxed": -11.2}, "range_in_decades": 5.7}, "250 °C": {"prefactor_THz": 180.0, "log10_of_the_rate_per_second": {"r²SCAN": -2.5, "HSE06": -4.0, "DD-PBE0": -4.0, "HISS": -6.6, "HSE06, relaxed": -4.0}, "range_in_decades": 4.0}, "400 °C": {"prefactor_THz": 180.0, "log10_of_the_rate_per_second": {"r²SCAN": 1.1, "HSE06": 0.0, "DD-PBE0": -0.1, "HISS": -2.0, "HSE06, relaxed": 0.0}, "range_in_decades": 3.2}}, "notes": ["Its rates count the other saddles given too, while the barrier and the prefactor beside them are those of r²SCAN's highest alone. A height over it is from single points at both saddles, as the search left them, with spin tested only at a narrow gap. Relaxed HSE06 takes HSE06's."]}]}, {"charge": "0", "start": {"vacant_O_site_in_the_perfect_film": {"its_metals_(and_how_many_O_each_has)": "In at 2.04 Å (4 O), In at 2.10 Å (6 O), In at 2.15 Å (5 O)", "Bader_charge_e": -1.3, "electron's_potential_energy_over_the_mean_at_O_eV": 0.0}, "trapped_electrons": {"of_the_highest_filled_level": "In with 3 O has 24% (and gains 0.70 e), In with 5 O has 13% (and gains 0.38 e)", "closest_of_those_metals": "In–In at 2.83 Å, against 3.56 in the perfect film"}}, "search": "12 relaxations at neighbouring places, 9 NEBs and 11 saddles", "ionising": "It can give electrons to the conduction band. In r²SCAN the lowest such way found has its top 0.89 eV over the start. That is only an upper bound, and has no rate, since the band lies well over its true edge at this k-point.", "hops": "None with a converged saddle and its electrons trapped all the way was found within about 3.5 eV, which doesn't show that there is none.", "notes": ["The search went on past any minimum in which its electrons stayed on the same two metals, or in the same lone pair of a Sn, Sb or Ge, and counted that as its own site."]}], "note_on_the_runs": "A run of rough relaxations has up to four, with the time of all and the steps of the longest.", "run_times": ["rough r²SCAN relaxations of a search, in our DFT code, 6 runs (149 atoms): 335 to 1,214 s each on 4 vCPUs (AMD EPYC, Intel Xeon).", "rough r²SCAN bands, with their saddles and descents, in our DFT code, 45 runs (149 atoms): 204 to 5,366 s each on 4 vCPUs (AMD EPYC, AMD EPYC 9755, Intel Xeon).", "r²SCAN saddle search and single point, in our DFT code, 4 runs (149 atoms): 219 to 434 s each on 8 vCPUs (AMD EPYC 9755).", "single points in HSE06, DD-PBE0, HISS, with the search for lower states, in our DFT code, 6 runs (149 atoms): 35 to 70 s each on one H100.", "HSE06 saddle search and single point, in our DFT code, 3 runs (149 atoms): 27 to 28 s each on one H100.", "r²SCAN relaxation and single point, in our DFT code, 3 runs (149 atoms): 185 to 242 s each on 8 vCPUs (AMD EPYC 9755).", "HSE06 relaxation and single point, in our DFT code, 3 runs (149 atoms): 21 to 37 s each on one H100.", "the whole cell's rough r²SCAN force constants, by finite differences, in our DFT code, 6 runs (149 atoms): 131 to 176 s each on one H100.", "single points in r²SCAN, HSE06, DD-PBE0, HISS, with the search for lower states, in our DFT code, 3 runs (149 atoms): 39 to 41 s each on one H100."]}